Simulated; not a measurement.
{"material": "Pbca ZnSb(010) on P-3m1 SrMg₂Sb₂(0001)", "family": "junctions of semiconductors and insulators", "design": {"substrate": "SrMg2Sb2", "film": "ZnSb", "fit": 1}, "method": "One abrupt interface between two stoichiometric slabs in vacuum, at 0 K, with the film strained to the substrate. Indices are on the axes of each space group's standard setting. Each crystal was relaxed beforehand in r²SCAN+rVV10 in VASP. The learned potential PET-MAD ranked its faces and endings, and with D3 chose the arrangement, and but for magnetic metals and some other magnets set the film's thinning and inner displacements and each slab's far face, which DFT holds as they are. r²SCAN+rVV10 in our DFT code (PAW, 480 eV, dipole correction) relaxed up to 6 Å on each side of the interface, and the same atoms of each slab alone, for up to three pairs of endings. The values are those of the pair with the highest work of separation less the cost of its two cuts, which is the potential's less what the bare slabs gain in DFT. Band edges are those of the unstrained bulk crystals in HSE06, plus any spin–orbit shift, lined up by the atoms' potentials in each slab's middle, and followed to the interface along any field there. The spin–orbit shifts of SrMg₂Sb₂ and ZnSb are from r²SCAN in VASP.", "check_against_measurements": {"summary": "The valence offsets were compared with published measurements on 103 pairs, whatever face was measured, and the conduction offsets on 40, many of them derived from measured gaps. They were 0.91 and 0.93 eV off (root mean square). Half of the valence offsets were within 0.38 eV, but 19 missed by over 1 eV, and the worst by 3.9 eV. Sorted afterwards, those with a face that is said to be made neutral by a partly filled plane, or with a warning of a field, did no better than predicting no change, and those with a gap of over 6 eV were about 1.2 eV off. The work and the dipole are unchecked. About a fifth of the library was added after this comparison: most of its magnets, ordered alloys and semimetals, every crystal of over 24 atoms, and those with Pr, Nd or a noble gas.", "properties": {"valence offset": {"bar": "missed, with a mean error in a change of 0.92 eV, against a bar of 0.35 and 1.76 for predicting no change", "least_change_taken_as_resolved": "0.95 eV"}, "conduction offset": {"bar": "missed, with a mean error in a change of 0.70 eV, against a bar of 0.35 and 1.42 for predicting no change", "least_change_taken_as_resolved": "0.95 eV"}}}, "warnings": ["Nothing tests how far the two crystals would react in time, or whether this interface could be grown. Other faces, endings or oxygen contents can give very different values."], "caution": "Some of these results are doubtful; see the notes after them.", "substrate": {"formula": "SrMg2Sb2", "space_group": "P-3m1", "lattice_lengths_A": [4.714, 4.714, 7.824], "face": "(0001)", "cells_in_the_ending": 1, "outer_planes_before_relaxing": "Mg, Sb at 0.9 Å, Sr at 2.9 Å", "on_the_relaxed_bare_face": "each element's outermost atom lies at a depth of 0.0 Å for Mg, 0.6 Å for Sb and 2.7 Å for Sr", "hse06_gap_eV": 1.29, "r2scan_rvv10_gap_without_spin_orbit_coupling_eV": 1.3, "spin_orbit_coupling_included": true, "bare_ionisation_energy_eV": 4.08, "bare_electron_affinity_eV": 2.78}, "film": {"formula": "ZnSb", "space_group": "Pbca", "lattice_lengths_A": [6.194, 7.691, 8.097], "face": "(010)", "cells_in_the_ending": 1, "outer_planes_before_relaxing": "Zn₂Sb₂, Zn₂Sb₂ at 1.5 Å", "on_the_relaxed_bare_face": "each element's outermost atom lies at a depth of 0.0 Å for Sb and 0.9 Å for Zn", "note": "The lattice lengths are the unstrained crystal's, and the bare levels the strained film's.", "hse06_gap_eV": 0.57, "r2scan_rvv10_gap_without_spin_orbit_coupling_eV": 0.43, "spin_orbit_coupling_included": true, "bare_ionisation_energy_eV": 4.58, "bare_electron_affinity_eV": 4.01}, "fit": "3 cells of ZnSb(010) on 8 of SrMg₂Sb₂(0001), with [001] along [1-100], in 153.9 Å² and 264 atoms; the film is strained by +1.5% and +0.8% in the plane and −0.7% along its normal", "values": {"valence_offset_eV": 0.38, "conduction_offset_eV": -0.34, "work_of_separation_J_per_m2": 0.63, "shortest_distance_across_A": 2.62, "interface_dipole_eV": 0.88, "alignment": "straddling (type I), with the lower conduction edge in ZnSb and the higher valence edge in ZnSb"}, "standard_errors": {}, "definitions": {"valence_offset_eV": "The film's valence edge less the substrate's.", "conduction_offset_eV": "The film's conduction edge less the substrate's.", "work_of_separation_J_per_m2": "The energy to part the interface into two relaxed slabs, with the film still strained.", "shortest_distance_across_A": "The shortest distance between an atom of the substrate and one of the film.", "interface_dipole_eV": "How far joining raises the film's levels against the substrate's, from where a common vacuum level puts them."}, "search": ["the learned potential PET-MAD, with D3's dispersion, relaxed 32 placings, and has a work of separation of 0.68 J/m² for this one", "SrMg₂Sb₂ ends, before relaxing and in one cell of its face, in Mg, Sb at 0.9 Å, Sr at 2.9 Å", "ZnSb ends, before relaxing and in one cell of its face, in Zn₂Sb₂, Zn₂Sb₂ at 1.5 Å"], "other_endings": [], "bonding": "shortest distance across 2.62 Å (Zn–Sb, the film's atom first); contacts within 1.17 times their covalent radii and 0.7 Å of both atoms' shortest: Zn–Sb 3.2 per nm² at 2.62–2.87 Å, Sb–Mg 5.2 per nm² at 2.80–3.13 Å, Zn–Mg 1.3 per nm² at 2.89–3.06 Å", "structure": {"cell_A": [[0.0, 8.164, 0.0], [-18.854, 0.0, 0.0], [0.0, 0.0, 57.6]], "symbols": "Mg Sb Sr Sb Mg Mg Sb Sr Sb Mg Mg Sb Sr Sb Mg Mg Sb Sr Sb Mg Mg Sb Sr Sb Mg Mg Sb Sr Sb Mg Mg Sb Sr Sb Mg Mg Sb Sr Sb Mg Mg Sb Sr Sb Mg Mg Sb Sr Sb Mg Mg Sb Sr Sb Mg Mg Sb Sr Sb Mg Mg Sb Sr Sb Mg Mg Sb Sr Sb Mg Mg Sb Sr Sb Mg Mg Sb Sr Sb Mg Mg Sb Sr Sb Mg Mg Sb Sr Sb Mg Mg Sb Sr Sb Mg Mg Sb Sr Sb Mg Mg Sb Sr Sb Mg Mg Sb Sr Sb Mg Mg Sb Sr Sb Mg Mg Sb Sr Sb Mg Zn Zn Sb Sb Sb Sb Zn Zn Zn Zn Sb Sb Sb Sb Zn Zn Zn Zn Sb Sb Sb Sb Zn Zn Zn Zn Sb Sb Sb Sb Zn Zn Zn Zn Sb Sb Sb Sb Zn Zn Zn Zn Sb Sb Sb Sb Zn Zn Zn Zn Sb Sb Sb Sb Zn Zn Zn Zn Sb Sb Sb Sb Zn Zn Zn Zn Sb Sb Sb Sb Zn Zn Zn Zn Sb Sb Sb Sb Zn Zn Zn Zn Sb Sb Sb Sb Zn Zn Zn Zn Sb Sb Sb Sb Zn Zn Zn Zn Sb Sb Sb Sb Zn Zn Zn Zn Sb Sb Sb Sb Zn Zn Zn Zn Sb Sb Sb Sb Zn Zn Zn Zn Sb Sb Sb Sb Zn Zn Zn Zn Sb Sb Sb Sb Zn Zn Zn Zn Sb Sb Sb Sb Zn Zn", "substrate_atoms": 120, "positions_from_the_learned_potential_A": [[-11.79, 1.36, 6.7], [-14.14, 2.72, 7.25], [-14.14, 0.0, 9.36], [-11.78, 1.36, 11.35], [-14.14, 2.72, 12.24], [-11.78, 1.36, 14.25], [-14.14, 2.72, 15.14], [-14.14, 0.0, 17.16], [-11.78, 1.36, 19.17], [-14.14, 2.72, 20.07], [-11.78, 1.36, 22.07], [-14.14, 2.72, 22.97], [-14.15, 0.09, 24.98], [-11.67, 1.44, 27.19], [-14.06, 2.97, 27.7], [-14.14, 5.45, 6.7], [-16.5, 6.81, 7.25], [-16.5, 4.08, 9.36], [-14.14, 5.44, 11.35], [-16.5, 6.8, 12.24], [-14.14, 5.44, 14.25], [-16.5, 6.8, 15.14], [-16.5, 4.08, 17.16], [-14.14, 5.44, 19.17], [-16.5, 6.8, 20.07], [-14.14, 5.44, 22.07], [-16.5, 6.8, 22.97], [-16.53, 4.1, 24.96], [-14.15, 5.58, 26.67], [-16.53, 6.77, 27.67], [-7.07, 1.36, 6.7], [-9.43, 2.72, 7.25], [-9.42, 0.0, 9.36], [-7.07, 1.36, 11.35], [-9.43, 2.72, 12.24], [-7.07, 1.36, 14.25], [-9.43, 2.72, 15.14], [-9.43, 0.0, 17.16], [-7.07, 1.36, 19.17], [-9.43, 2.72, 20.07], [-7.07, 1.36, 22.07], [-9.43, 2.72, 22.97], [-9.4, 0.0, 24.98], [-7.08, 1.04, 27.24], [-9.2, 2.91, 27.87], [-9.43, 5.45, 6.7], [-11.79, 6.81, 7.25], [-11.78, 4.08, 9.36], [-9.43, 5.44, 11.35], [-11.78, 6.8, 12.24], [-9.43, 5.44, 14.25], [-11.78, 6.8, 15.14], [-11.78, 4.08, 17.16], [-9.43, 5.44, 19.17], [-11.78, 6.8, 20.07], [-9.43, 5.44, 22.07], [-11.78, 6.8, 22.97], [-11.78, 4.1, 24.92], [-9.42, 5.43, 26.64], [-11.74, 6.7, 27.65], [-2.36, 1.36, 6.7], [-4.72, 2.72, 7.25], [-4.71, 0.0, 9.36], [-2.36, 1.36, 11.35], [-4.71, 2.72, 12.24], [-2.36, 1.36, 14.25], [-4.71, 2.72, 15.14], [-4.71, 0.0, 17.16], [-2.36, 1.36, 19.17], [-4.71, 2.72, 20.07], [-2.36, 1.36, 22.07], [-4.71, 2.72, 22.97], [-4.71, 8.04, 25.09], [-2.34, 1.14, 27.71], [-4.89, 2.65, 27.89], [-4.72, 5.45, 6.7], [-7.07, 6.81, 7.25], [-7.07, 4.08, 9.36], [-4.71, 5.44, 11.35], [-7.07, 6.8, 12.24], [-4.71, 5.44, 14.25], [-7.07, 6.8, 15.14], [-7.07, 4.08, 17.16], [-4.71, 5.44, 19.17], [-7.07, 6.8, 20.07], [-4.71, 5.44, 22.07], [-7.07, 6.8, 22.97], [-7.08, 4.03, 24.88], [-4.76, 5.2, 26.8], [-7.12, 6.27, 28.01], [-16.5, 1.36, 6.7], [-0.0, 2.72, 7.25], [-18.85, 0.0, 9.36], [-16.5, 1.36, 11.35], [-0.0, 2.72, 12.24], [-16.5, 1.36, 14.25], [-0.0, 2.72, 15.14], [0.0, 0.0, 17.16], [-16.5, 1.36, 19.17], [-0.0, 2.72, 20.07], [-16.5, 1.36, 22.07], [-0.0, 2.72, 22.97], [-0.04, 0.05, 25.07], [-16.53, 1.5, 27.27], [-0.1, 3.0, 28.08], [-0.0, 5.45, 6.7], [-2.36, 6.81, 7.25], [-2.35, 4.08, 9.36], [-18.85, 5.44, 11.35], [-2.36, 6.8, 12.24], [-18.85, 5.44, 14.25], [-2.36, 6.8, 15.14], [-2.36, 4.08, 17.16], [-18.85, 5.44, 19.17], [-2.36, 6.8, 20.07], [-18.85, 5.44, 22.07], [-2.36, 6.8, 22.97], [-2.35, 4.04, 24.94], [-0.05, 5.46, 26.72], [-2.48, 6.36, 28.03], [-3.47, 6.45, 49.94], [-6.61, 4.24, 49.93], [-1.75, 0.07, 50.9], [-4.9, 2.46, 50.9], [-6.19, 6.72, 49.35], [-3.05, 3.97, 49.35], [-4.13, 0.6, 49.19], [-1.0, 1.92, 49.19], [-1.09, 6.37, 46.98], [-4.23, 4.33, 46.98], [-3.1, 0.11, 46.79], [-6.23, 2.42, 46.8], [-4.92, 6.52, 45.55], [-1.77, 4.18, 45.56], [-6.93, 0.28, 45.38], [-3.78, 2.26, 45.38], [-3.78, 6.34, 43.16], [-6.93, 4.36, 43.16], [-1.77, 0.1, 42.99], [-4.92, 2.44, 42.99], [-6.22, 6.51, 41.73], [-3.08, 4.18, 41.73], [-4.22, 0.27, 41.57], [-1.08, 2.26, 41.57], [-1.08, 6.34, 39.34], [-4.22, 4.35, 39.34], [-3.08, 0.1, 39.17], [-6.22, 2.43, 39.17], [-4.92, 6.52, 37.92], [-1.77, 4.18, 37.92], [-6.93, 0.28, 37.74], [-3.78, 2.26, 37.74], [-3.78, 6.34, 35.52], [-6.93, 4.36, 35.52], [-1.77, 0.1, 35.35], [-4.92, 2.44, 35.35], [-6.28, 6.5, 34.03], [-3.1, 4.16, 34.09], [-4.32, 0.24, 34.04], [-1.08, 2.26, 33.87], [-0.99, 6.46, 31.76], [-4.2, 4.36, 31.68], [-3.03, 0.08, 31.77], [-6.18, 2.54, 31.41], [-4.69, 6.6, 30.22], [-1.83, 4.4, 30.28], [-6.64, 0.44, 29.86], [-3.3, 2.16, 30.25], [-9.75, 6.45, 49.94], [-12.89, 4.24, 49.93], [-8.04, 0.07, 50.9], [-11.19, 2.46, 50.9], [-12.48, 6.72, 49.35], [-9.34, 3.97, 49.35], [-10.41, 0.6, 49.19], [-7.28, 1.92, 49.19], [-7.37, 6.37, 46.98], [-10.51, 4.33, 46.98], [-9.38, 0.11, 46.79], [-12.52, 2.42, 46.8], [-11.21, 6.52, 45.55], [-8.06, 4.18, 45.56], [-13.21, 0.28, 45.38], [-10.06, 2.26, 45.38], [-10.07, 6.34, 43.16], [-13.21, 4.36, 43.16], [-8.06, 0.1, 42.99], [-11.2, 2.44, 42.99], [-12.51, 6.51, 41.73], [-9.37, 4.18, 41.73], [-10.5, 0.27, 41.57], [-7.36, 2.26, 41.57], [-7.36, 6.34, 39.34], [-10.5, 4.35, 39.34], [-9.37, 0.1, 39.17], [-12.51, 2.43, 39.17], [-11.21, 6.52, 37.92], [-8.06, 4.18, 37.92], [-13.21, 0.28, 37.74], [-10.06, 2.26, 37.74], [-10.07, 6.34, 35.52], [-13.21, 4.36, 35.52], [-8.06, 0.1, 35.35], [-11.2, 2.44, 35.35], [-12.52, 6.52, 34.13], [-9.35, 4.17, 34.12], [-10.45, 0.31, 33.83], [-7.34, 2.25, 33.88], [-7.22, 6.46, 31.49], [-10.25, 4.26, 31.65], [-9.32, 0.11, 31.37], [-12.44, 2.63, 31.7], [-11.35, 6.43, 30.42], [-8.05, 4.26, 30.16], [-13.1, 0.19, 31.04], [-11.03, 1.27, 29.74], [-16.04, 6.45, 49.94], [-0.32, 4.24, 49.93], [-14.32, 0.07, 50.9], [-17.47, 2.46, 50.9], [-18.76, 6.72, 49.35], [-15.62, 3.97, 49.35], [-16.7, 0.6, 49.19], [-13.57, 1.92, 49.19], [-13.66, 6.37, 46.98], [-16.8, 4.33, 46.98], [-15.67, 0.11, 46.79], [-18.8, 2.42, 46.8], [-17.49, 6.52, 45.55], [-14.34, 4.18, 45.56], [-0.64, 0.28, 45.38], [-16.35, 2.26, 45.38], [-16.35, 6.34, 43.16], [-0.64, 4.36, 43.16], [-14.34, 0.1, 42.99], [-17.49, 2.44, 42.99], [-18.79, 6.51, 41.73], [-15.65, 4.18, 41.73], [-16.79, 0.27, 41.57], [-13.65, 2.26, 41.57], [-13.64, 6.34, 39.34], [-16.79, 4.35, 39.34], [-15.65, 0.1, 39.17], [-18.79, 2.43, 39.17], [-17.49, 6.52, 37.92], [-14.34, 4.18, 37.92], [-0.64, 0.28, 37.74], [-16.35, 2.26, 37.74], [-16.35, 6.34, 35.52], [-0.64, 4.36, 35.52], [-14.34, 0.1, 35.35], [-17.49, 2.44, 35.35], [-18.79, 6.51, 34.15], [-15.69, 4.19, 34.08], [-16.82, 0.28, 34.0], [-13.71, 2.28, 34.02], [-13.82, 6.14, 31.86], [-16.72, 4.29, 31.62], [-15.75, 0.1, 31.61], [-18.77, 2.54, 31.36], [-17.53, 6.54, 30.28], [-14.36, 4.1, 30.28], [-0.72, 0.36, 29.99], [-16.27, 2.09, 29.92]], "relaxed_positions_A": [[-11.79, 1.36, 6.7], [-14.14, 2.72, 7.25], [-14.14, 0.0, 9.36], [-11.78, 1.36, 11.35], [-14.14, 2.72, 12.24], [-11.78, 1.36, 14.25], [-14.14, 2.72, 15.14], [-14.14, 0.0, 17.16], [-11.78, 1.36, 19.17], [-14.14, 2.72, 20.07], [-11.78, 1.36, 22.07], [-14.14, 2.72, 22.97], [-14.15, 0.07, 24.95], [-11.68, 1.44, 27.22], [-14.07, 2.97, 27.7], [-14.14, 5.45, 6.7], [-16.5, 6.81, 7.25], [-16.5, 4.08, 9.36], [-14.14, 5.44, 11.35], [-16.5, 6.8, 12.24], [-14.14, 5.44, 14.25], [-16.5, 6.8, 15.14], [-16.5, 4.08, 17.16], [-14.14, 5.44, 19.17], [-16.5, 6.8, 20.07], [-14.14, 5.44, 22.07], [-16.5, 6.8, 22.97], [-16.52, 4.11, 24.96], [-14.16, 5.59, 26.73], [-16.53, 6.78, 27.7], [-7.07, 1.36, 6.7], [-9.43, 2.72, 7.25], [-9.42, 0.0, 9.36], [-7.07, 1.36, 11.35], [-9.43, 2.72, 12.24], [-7.07, 1.36, 14.25], [-9.43, 2.72, 15.14], [-9.43, 0.0, 17.16], [-7.07, 1.36, 19.17], [-9.43, 2.72, 20.07], [-7.07, 1.36, 22.07], [-9.43, 2.72, 22.97], [-9.4, -0.0, 24.97], [-7.08, 1.03, 27.27], [-9.2, 2.9, 27.88], [-9.43, 5.45, 6.7], [-11.79, 6.81, 7.25], [-11.78, 4.08, 9.36], [-9.43, 5.44, 11.35], [-11.78, 6.8, 12.24], [-9.43, 5.44, 14.25], [-11.78, 6.8, 15.14], [-11.78, 4.08, 17.16], [-9.43, 5.44, 19.17], [-11.78, 6.8, 20.07], [-9.43, 5.44, 22.07], [-11.78, 6.8, 22.97], [-11.78, 4.11, 24.92], [-9.43, 5.42, 26.68], [-11.74, 6.7, 27.67], [-2.36, 1.36, 6.7], [-4.72, 2.72, 7.25], [-4.71, 0.0, 9.36], [-2.36, 1.36, 11.35], [-4.71, 2.72, 12.24], [-2.36, 1.36, 14.25], [-4.71, 2.72, 15.14], [-4.71, 0.0, 17.16], [-2.36, 1.36, 19.17], [-4.71, 2.72, 20.07], [-2.36, 1.36, 22.07], [-4.71, 2.72, 22.97], [-4.73, 8.04, 25.05], [-2.33, 1.12, 27.79], [-4.9, 2.67, 27.96], [-4.72, 5.45, 6.7], [-7.07, 6.81, 7.25], [-7.07, 4.08, 9.36], [-4.71, 5.44, 11.35], [-7.07, 6.8, 12.24], [-4.71, 5.44, 14.25], [-7.07, 6.8, 15.14], [-7.07, 4.08, 17.16], [-4.71, 5.44, 19.17], [-7.07, 6.8, 20.07], [-4.71, 5.44, 22.07], [-7.07, 6.8, 22.97], [-7.08, 4.03, 24.87], [-4.75, 5.18, 26.81], [-7.11, 6.27, 27.98], [-16.5, 1.36, 6.7], [-0.0, 2.72, 7.25], [-18.85, 0.0, 9.36], [-16.5, 1.36, 11.35], [0.0, 2.72, 12.24], [-16.5, 1.36, 14.25], [0.0, 2.72, 15.14], [0.0, 0.0, 17.16], [-16.5, 1.36, 19.17], [0.0, 2.72, 20.07], [-16.5, 1.36, 22.07], [0.0, 2.72, 22.97], [-0.02, 0.04, 25.01], [-16.54, 1.51, 27.3], [-0.1, 3.02, 28.06], [-0.0, 5.45, 6.7], [-2.36, 6.81, 7.25], [-2.35, 4.08, 9.36], [-18.85, 5.44, 11.35], [-2.36, 6.8, 12.24], [-18.85, 5.44, 14.25], [-2.36, 6.8, 15.14], [-2.36, 4.08, 17.16], [-18.85, 5.44, 19.17], [-2.36, 6.8, 20.07], [-18.85, 5.44, 22.07], [-2.36, 6.8, 22.97], [-2.35, 4.07, 24.91], [-0.05, 5.49, 26.74], [-2.48, 6.34, 28.04], [-3.46, 6.45, 49.99], [-6.6, 4.24, 49.98], [-1.74, 0.06, 50.95], [-4.89, 2.46, 50.95], [-6.18, 6.72, 49.39], [-3.04, 3.97, 49.4], [-4.12, 0.6, 49.24], [-0.99, 1.92, 49.24], [-1.08, 6.37, 47.03], [-4.22, 4.33, 47.03], [-3.08, 0.11, 46.84], [-6.22, 2.42, 46.84], [-4.91, 6.51, 45.6], [-1.76, 4.18, 45.6], [-6.91, 0.28, 45.43], [-3.77, 2.26, 45.43], [-3.77, 6.34, 43.21], [-6.91, 4.36, 43.21], [-1.76, 0.1, 43.03], [-4.91, 2.43, 43.04], [-6.21, 6.51, 41.78], [-3.07, 4.18, 41.78], [-4.21, 0.27, 41.62], [-1.07, 2.26, 41.61], [-1.06, 6.34, 39.39], [-4.2, 4.35, 39.38], [-3.07, 0.1, 39.22], [-6.21, 2.43, 39.22], [-4.91, 6.51, 37.96], [-1.76, 4.18, 37.96], [-6.91, 0.28, 37.79], [-3.77, 2.26, 37.79], [-3.77, 6.34, 35.57], [-6.91, 4.36, 35.57], [-1.76, 0.1, 35.4], [-4.91, 2.43, 35.4], [-6.3, 6.5, 34.06], [-3.12, 4.17, 34.1], [-4.34, 0.23, 34.09], [-1.1, 2.27, 33.92], [-0.98, 6.49, 31.76], [-4.21, 4.37, 31.67], [-3.03, 0.1, 31.84], [-6.18, 2.53, 31.46], [-4.67, 6.63, 30.25], [-1.79, 4.39, 30.31], [-6.63, 0.46, 29.87], [-3.27, 2.16, 30.29], [-9.74, 6.45, 49.99], [-12.88, 4.24, 49.98], [-8.03, 0.06, 50.95], [-11.17, 2.46, 50.95], [-12.47, 6.72, 49.39], [-9.33, 3.97, 49.4], [-10.4, 0.6, 49.24], [-7.27, 1.92, 49.24], [-7.36, 6.37, 47.03], [-10.5, 4.33, 47.03], [-9.37, 0.11, 46.84], [-12.51, 2.42, 46.84], [-11.19, 6.51, 45.6], [-8.05, 4.18, 45.6], [-13.2, 0.28, 45.43], [-10.05, 2.26, 45.43], [-10.06, 6.34, 43.21], [-13.2, 4.36, 43.21], [-8.05, 0.1, 43.03], [-11.19, 2.43, 43.04], [-12.49, 6.51, 41.78], [-9.36, 4.18, 41.78], [-10.49, 0.27, 41.62], [-7.35, 2.26, 41.61], [-7.35, 6.34, 39.39], [-10.49, 4.35, 39.38], [-9.36, 0.1, 39.22], [-12.49, 2.43, 39.22], [-11.19, 6.51, 37.96], [-8.05, 4.18, 37.96], [-13.2, 0.28, 37.79], [-10.05, 2.26, 37.79], [-10.06, 6.34, 35.57], [-13.2, 4.36, 35.57], [-8.05, 0.1, 35.4], [-11.19, 2.43, 35.4], [-12.54, 6.52, 34.16], [-9.36, 4.17, 34.15], [-10.46, 0.3, 33.86], [-7.34, 2.25, 33.92], [-7.18, 6.44, 31.5], [-10.24, 4.23, 31.65], [-9.3, 0.1, 31.38], [-12.44, 2.62, 31.73], [-11.32, 6.43, 30.43], [-8.02, 4.25, 30.18], [-13.1, 0.19, 31.05], [-11.02, 1.27, 29.75], [-16.03, 6.45, 49.99], [-0.31, 4.24, 49.98], [-14.31, 0.06, 50.95], [-17.46, 2.46, 50.95], [-18.75, 6.72, 49.39], [-15.61, 3.97, 49.4], [-16.69, 0.6, 49.24], [-13.56, 1.92, 49.24], [-13.65, 6.37, 47.03], [-16.78, 4.33, 47.03], [-15.65, 0.11, 46.84], [-18.79, 2.42, 46.84], [-17.48, 6.51, 45.6], [-14.33, 4.18, 45.6], [-0.63, 0.28, 45.43], [-16.34, 2.26, 45.43], [-16.34, 6.34, 43.21], [-0.63, 4.36, 43.21], [-14.33, 0.1, 43.03], [-17.48, 2.43, 43.04], [-18.78, 6.51, 41.78], [-15.64, 4.18, 41.78], [-16.78, 0.27, 41.62], [-13.64, 2.26, 41.61], [-13.63, 6.34, 39.39], [-16.77, 4.35, 39.38], [-15.64, 0.1, 39.22], [-18.78, 2.43, 39.22], [-17.48, 6.51, 37.96], [-14.33, 4.18, 37.96], [-0.63, 0.28, 37.79], [-16.34, 2.26, 37.79], [-16.34, 6.34, 35.57], [-0.63, 4.36, 35.57], [-14.33, 0.1, 35.4], [-17.48, 2.43, 35.4], [-18.8, 6.52, 34.17], [-15.71, 4.19, 34.11], [-16.82, 0.27, 34.03], [-13.72, 2.28, 34.05], [-13.79, 6.13, 31.85], [-16.7, 4.28, 31.61], [-15.74, 0.12, 31.63], [-18.77, 2.55, 31.43], [-17.51, 6.55, 30.31], [-14.33, 4.09, 30.28], [-0.71, 0.38, 30.01], [-16.28, 2.1, 29.93]], "largest_force_eV_per_A": 0.042}, "notes_on_the_results": {"warnings": ["The joined cell has rearranged, moving an atom of Zn in ZnSb by 1.4 Å, and another search could end elsewhere.", "The comparison with measurements had no search of the whole zone, and took every spin–orbit shift from r²SCAN, so it doesn't test how the edges of ZnSb are found here."]}, "run_times": ["structure search with the learned potential PET-MAD and D3 (264 atoms): 470 s on 16 vCPUs (AMD EPYC).", "r²SCAN+rVV10 potentials and edges of a bulk crystal in our DFT code, 2 runs (5 to 16 atoms): 6 to 7 s each on 16 vCPUs (AMD EPYC).", "HSE06 band edges of a bulk crystal in our DFT code, 2 runs (5 to 16 atoms): 12 to 23 s each on 16 vCPUs (AMD EPYC).", "r²SCAN+rVV10 relaxation of a slab in our DFT code, 3 runs (120 to 264 atoms): 125 to 1,790 s each on 16 vCPUs (AMD EPYC, Intel Xeon).", "r²SCAN+rVV10 single point of a slab in our DFT code (264 atoms): 771 s on 60 vCPUs (Intel Xeon).", "r²SCAN+rVV10 single point of a slab in our DFT code, 2 runs (120 to 144 atoms): 162 to 265 s each on 16 vCPUs (AMD EPYC).", "HSE06 band edges of SrMg₂Sb₂, at listed points and over the zone, in our DFT code (5 atoms): 20 s on 16 vCPUs (Intel Xeon).", "HSE06 band edges of ZnSb, at listed points and over the zone, in our DFT code (16 atoms): 21 s on 16 vCPUs (AMD EPYC)."]}